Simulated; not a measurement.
{"formula": "RaYBr5", "space_group": "C2/c", "property": "Bader charges", "method": {"name": "r²SCAN+rVV10, with Bader's analysis of the density", "program": "our DFT code", "known_error": "In our tests on over 100 crystals, our DFT code's and VASP's mean charges of an element differed by 0.01 e in the median, and by about 0.3 e at most, in perchlorates, where our DFT code's match a calculation with all the electrons."}, "notes": ["A Bader charge is not an oxidation state: in a salt it's usually smaller, and in an alloy it also counts how the atoms share the space.", "Our own script averages the atoms' charges, and gives any maximum of the density on a bond between two like atoms of a non-metal or metalloid to those atoms.", "The values leave out spin–orbit coupling.", "The remaining notes are on the crystal's structure and ground state.", "Nearly all the compounds of Ra from which the hull is built are copies of like elements' compounds, so a missing competing phase is likelier than usual.", "The gap of a halide in r²SCAN+rVV10 is typically 25 to 35% too narrow, by our tests."], "values": {"mean_charges_e": {"Ra": 1.63, "Y": 2.11, "Br": -0.75}, "mean_basin_volumes_Å3": {"Ra": 30.9, "Y": 14.9, "Br": 33.9}}, "structure": {"cell": {"a": 5.956, "b": 20.169, "c": 7.172, "beta": 92.57}, "sites": [["Ra", "4e", 0, 0.1701, 0.25], ["Y", "4e", 0, 0.4231, 0.25], ["Br", "4e", 0, 0.8692, 0.25], ["Br", "8f", 0.008, 0.3131, 0.9966], ["Br", "8f", 0.2457, 0.4713, 0.5919]], "relaxed_in": "r²SCAN+rVV10", "starting_structure": "a guess, made by putting other elements into another crystal's structure, with its cell estimated from like compounds, by learned potentials and a fit to DFT's volumes"}, "ground_state": {"method": "r²SCAN+rVV10", "program": "our DFT code", "energy_above_hull_meV_per_atom": 8, "magnetic_order": "none"}, "run_times": {"this_property": ["Our DFT code, r²SCAN+rVV10 single point with Bader charges (14 atoms, 108 k-points): 12 s on 16 vCPUs (AMD EPYC)."]}}